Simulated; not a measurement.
{"property": "nucleation of a metal on a surface: a small cluster, flat against heaped", "metal": "Sn", "atoms": 2, "substrate": "Ta(110)", "series": ["Sn clusters on Ta(110), by the number of atoms", "Clusters of 2 atoms on Ta(110), by the metal", "Clusters of 2 Sn atoms, by the substrate"], "slab": "The slab was cut from the bulk crystal, and its lowest 48 atoms are held. Its cell has 96 atoms.", "method": "Plane-wave PAW DFT, with a dipole correction, a 3×3 k-mesh and 0.15 eV of Gaussian smearing, from which the energies are extrapolated to none. r²SCAN+rVV10 (cutoff 450 eV) chose the structures. RPBE (420 eV) and PBEsol (420 eV) relaxed those again wherever they give a value, with no wider search. Each of these has its own lattice constant. In the DFT code each final energy had a search for lower electronic states with collinear spins, which doesn't try every magnetic order. There is no spin–orbit, zero-point or thermal term, and no vibrations were calculated. The free atom is in each method's lowest state, which needn't be the real atom's.", "search": "The learned potentials PET-MAD-S v1.6.0 and PET-OMat-S v1.0.0 (with D3) relaxed 200 random, grown and altered starts, and any that split or came within 4.3 Å of its periodic image was dropped. r²SCAN+rVV10 at 450 eV on a 2×2 k-mesh shifted off Γ began to relax 7 of their low structures, and went on with 4, of which 1 had the full settings. A potential also chose some of the relaxations' steps, but every structure here ends on DFT's own forces (at most 0.06 eV/Å, or 0.08 in the other relaxed methods).", "definitions": "A cluster is heaped if an atom sits on top of others, or stands over 1.2 Å above one and clearly further from the slab, so an upright one counts. Any other is called flat, and can be tilted, puckered or even three-dimensional. Either may be a saddle. One under which a bond of the slab has parted counts apart, as reacted. Reactions, alloying and defects weren't searched for. But for their difference, the energies are of the lower of flat and heaped, and a positive binding is a gain.", "known_errors": "This method missed our own marks against measurements. In r²SCAN+rVV10, dimers' binding on metals had a median error of 47% (0.09 eV; always guessing the measured median gives 34%), too strong in 6 of 14, with the right sign in 10 of 11 changes over 0.1 eV. Lone atoms' binding, nearly all on metals, had a median error of 26% (0.53 eV; always guessing the measured median gives 15%), too strong in 21 of 26, with the right sign in 48 of 62 changes over 0.1 eV. Whether the flat cluster of six is the lower gave the observed wetting in 50 of 59 pairs, and wrongly said 'wets' in 9 and 'does not wet' in 0, while guessing that metals alone are wetted gets 50. No nitride, silica or passivated face was among these. A search of twice the effort from another seed, on 25 random pairs of this sort, ended over 0.1 eV lower for 8 of 129 structures and as much higher for 1 (by at most 1.2 eV, or 11% of that one's binding against free atoms). It found 6 forms that the first hadn't, and missed 3. With a denser mesh (and a metal one layer thicker) or a wider sheet, the binding per atom of 12 clusters of four against free atoms moved by at most 0.09 eV (2%). Heaped less flat moved by at most 0.11 eV (10% of its mean size), but for one case whose new search missed the lowest heap, by 2.0 eV.", "doubts": ["Some of these results are doubtful; see the notes after them."], "energies_eV": {"binding per atom, against lone adatoms": {"r²SCAN+rVV10": 0.16, "RPBE": 0.14, "PBEsol": 0.19}, "binding of the last atom, against a lone adatom": {"r²SCAN+rVV10": 0.33, "RPBE": 0.27, "PBEsol": 0.38}, "binding per atom, against free atoms": {"r²SCAN+rVV10": 4.5, "RPBE": 3.72, "PBEsol": 4.54}}, "agreement_on_the_sign": {"binding per atom, against lone adatoms": "all 3 methods agree"}, "forms_not_found": {"heaped": "Of the heaped structures that r²SCAN+rVV10 followed, 2 became flat."}, "structures_in_r²SCAN+rVV10": {"surface_cell_ang": [[11.41, -8.07], [7.61, 10.76]], "flat": {"shape": "a line", "raised_atoms": 0, "distances_between_neighbours_ang": [2.91], "each_atom's_nearest_in_the_slab_ang": ["Ta 2.82, Ta 2.92, Ta 3.22, Ta 3.24", "Ta 2.82, Ta 2.92, Ta 3.22, Ta 3.24"], "heights_over_the_clean_slab's_highest_atom_but_H_ang": [2.28, 2.28], "largest_move_of_a_slab_atom_but_H_ang": 0.1, "bader_charge_e": -0.63, "atoms'_Hirshfeld_moments_muB": [0.0, 0.0], "moment_of_the_cell_muB": 0.0, "work_function_eV": 4.96, "binding_within_the_cluster_lifted_off_and_frozen_eV": 2.48, "binding_of_that_frozen_cluster_to_the_slab_eV": 6.52, "distance_to_its_periodic_image_ang": 11.5, "atoms_from_its_middle_ang": ["Sn -1.45 -0.12 0.00", "Sn 1.45 0.12 0.00"], "nearest_slab_atoms_ang": ["Ta -2.45 -1.42 -2.29", "Ta 2.45 1.42 -2.29", "Ta -0.43 1.42 -2.26", "Ta 0.43 -1.42 -2.26", "Ta 3.31 -1.32 -2.22", "Ta -3.31 1.32 -2.22"]}}, "lone_adatom": {"binding_against_the_free_atom_eV": {"r²SCAN+rVV10": 4.33, "RPBE": 3.59, "PBEsol": 4.35}, "in_r²SCAN+rVV10": {"each_atom's_nearest_in_the_slab_ang": ["Ta 2.80, Ta 2.80, Ta 3.15, Ta 3.15"], "heights_over_the_clean_slab's_highest_atom_but_H_ang": [2.19], "largest_move_of_a_slab_atom_but_H_ang": 0.1, "bader_charge_e": -0.36, "atoms'_Hirshfeld_moments_muB": [0.0], "moment_of_the_cell_muB": 0.0, "work_function_eV": 4.95}}, "free_atom's_unpaired_electrons": {"r²SCAN+rVV10": 2.0, "RPBE": 2.0, "PBEsol": 2.0}, "clean_slab_in_r²SCAN+rVV10": {"work_function_eV": 4.99}, "notes_on_the_results": {"doubts": ["The program questioned the state or energy of the free atom in PBEsol (fractionally_occupied_shell)."]}, "run_times": ["search for a cluster's structures on the learned potential PET-MAD-S v1.6.0, 2 runs (97 to 98 atoms): 148 to 311 s each on 8 vCPUs (AMD EPYC).", "search for a cluster's structures on the learned potential PET-OMat-S v1.0.0, 2 runs (97 to 98 atoms): 116 to 235 s each on 8 vCPUs (AMD EPYC).", "r²SCAN+rVV10 points of a first look at a cluster (first steps chosen on PET-MAD-S v1.6.0, corrected to them), in the DFT code, 3 runs (97 to 98 atoms): 644 to 714 s each on 8 vCPUs (AMD EPYC 9755).", "r²SCAN+rVV10 points of a first look at a cluster (first steps chosen on PET-OMat-S v1.0.0, corrected to them), in the DFT code, 6 runs (97 to 98 atoms): 581 to 795 s each on 8 vCPUs (AMD EPYC 9755, Intel Xeon).", "relaxation of a cluster on the slab, with no result as it ran out of memory, 2 runs: 954 to 1,099 s each on 8 vCPUs (AMD EPYC).", "r²SCAN+rVV10 points that relax a cluster (first steps chosen on PET-OMat-S v1.0.0, corrected to them), in the DFT code, 2 runs (98 atoms): 1,516 to 3,351 s each on 16 vCPUs (Intel Xeon, Intel Xeon 6975P-C).", "r²SCAN+rVV10 points that relax a cluster, with the search for lower states (first steps chosen on PET-MAD-S v1.6.0, corrected to them), in the DFT code, 2 runs (97 to 98 atoms): 1,020 to 1,727 s each on 32 vCPUs (AMD EPYC, Intel Xeon).", "RPBE points that relax a cluster, with the search for lower states (first steps chosen on PET-MAD-S v1.6.0, corrected to them), in the DFT code, 2 runs (97 to 98 atoms): 855 to 867 s each on 32 vCPUs (AMD EPYC 9755).", "PBEsol points that relax a cluster, with the search for lower states (first steps chosen on PET-MAD-S v1.6.0, corrected to them), in the DFT code, 2 runs (97 to 98 atoms): 732 to 817 s each on 32 vCPUs (AMD EPYC 9755, Intel Xeon).", "r²SCAN+rVV10 single points of a cluster lifted off its slab, with the search for lower states, in the DFT code (2 atoms): 35 s on 8 vCPUs (AMD EPYC).", "r²SCAN+rVV10 relaxation of a bulk metal in the DFT code (1 atoms): 12 s on 8 vCPUs (AMD EPYC).", "r²SCAN+rVV10 relaxation of a clean slab (96 atoms): 1,043 s on 32 vCPUs (AMD EPYC).", "test of whether clusters break a slab's bonds, on the learned potential PET-MAD-S v1.6.0 (100 atoms): 82 s on 4 vCPUs (AMD EPYC).", "test of whether clusters break a slab's bonds, on the learned potential PET-OMat-S v1.0.0 (100 atoms): 60 s on 4 vCPUs (AMD EPYC).", "RPBE relaxation of a bulk metal in the DFT code (1 atoms): 9 s on 8 vCPUs (AMD EPYC).", "RPBE relaxation of a clean slab, 2 runs (96 atoms): 118 to 890 s each on 16 vCPUs (AMD EPYC).", "PBEsol relaxation of a bulk metal in the DFT code (1 atoms): 8 s on 8 vCPUs (AMD EPYC).", "PBEsol relaxation of a clean slab, 2 runs (96 atoms): 61 to 796 s each on 16 vCPUs (AMD EPYC).", "r²SCAN+rVV10 single point of a clean slab, with the search for lower states, in the DFT code (96 atoms): 1,718 s on 16 vCPUs (AMD EPYC).", "r²SCAN+rVV10 states of a free atom in the DFT code (1 atoms): 148 s on 8 vCPUs (AMD EPYC).", "RPBE single point of a clean slab, with the search for lower states, in the DFT code (96 atoms): 978 s on 16 vCPUs (AMD EPYC).", "RPBE states of a free atom in the DFT code (1 atoms): 39 s on 8 vCPUs (AMD EPYC).", "PBEsol single point of a clean slab, with the search for lower states, in the DFT code (96 atoms): 1,102 s on 16 vCPUs (AMD EPYC).", "PBEsol states of a free atom in the DFT code (1 atoms): 70 s on 8 vCPUs (AMD EPYC)."]}